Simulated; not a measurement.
{"series": "Wet etching by H₃O⁺ (hydrolysis), with 3 further water molecules: Si(OH)₂–OSiH₃, with OH or O⁻ on the centre", "what_changes": "the number of O⁻ groups on the centre", "about": "These values are gathered from the members' own records, and the series may have further members that aren't given here. A pair of members is compared in the methods that have both. The methods disagree on it if two put it in opposite orders, each by more than any stated margin, and it's otherwise too close to tell if one is within that margin. Signs are counted likewise. A percentage is null where the mean size is within the margin. Agreement between methods doesn't show that they're right.", "quantities": [{"quantity": "the free-energy barrier at 25 °C, in kJ/mol, as the largest rise from the separate reactants, their complex or an intermediate", "methods_and_checks": ["Each cluster is a free molecule, whose name gives the bond that breaks after a dash, or as atoms 1 and 2 of its SMILES, and one step's rate isn't a film's etch rate. The functionals' values are def2-TZVPD single points by PySCF 2.15.1, in SMD water unless another continuum is named, on B3LYP-D4's structures, which a learned potential proposed, and with B3LYP-D4's vibrations. Any CCSD(T) is Psi4 1.11's DLPNO, with MP2's correction to the basis limit and ωB97M-V's solvation. The separate reactants are the cluster alone, and the etchant with its waters, each at 1 mol/L but for water, which is pure. Every method's barrier is along the path whose top is the lowest found by ωB97M-V, though it may start from a minimum beside that path, and every method's highest free energy is on that same path, which needn't be the lowest by the other methods. These calculations missed their check against measurements. ωB97M-V's barriers are 13 kJ/mol (17%) off on average for molecules in water, and order 49 of 53 clearly different pairs rightly, but its differences are about as far off as the measured ones are large. Against films' etch rates it's 27 kJ/mol (30%) off for Si, Ge and their compounds, and 44 (54%) too low for metals' oxides. It orders only 24 of 35 clear pairs of films rightly, and wrongly makes nitride faster than silica in dilute HF, and Ge slower than Si in H₂O₂.", {"for": ["Si(OH)₃–OSiH₃"], "about": "H₃O⁺ has to stay beside the bond, and one of its own few waters attacks, so its barrier is probably higher than in a bath. "}, "Water's own path also runs in such a bath, so a barrier above water's doesn't mean that this etchant slows the step."], "members": [{"member": "Si(OH)₃–OSiH₃", "note": "Associative.", "PBE0-D3(BJ)": 86.2, "r²SCAN-D4": 81.3, "LC-ωPBE-D3(BJ)": 86.9, "CCSD(T)": 91.8, "ωB97M-V in C-PCM": 84.5}, {"member": "Si(OH)₂(O⁻)–OSiH₃", "note": "Associative.", "ωB97M-V": 75.3, "PBE0-D3(BJ)": 73.2, "r²SCAN-D4": 66.6, "LC-ωPBE-D3(BJ)": 70.9, "CCSD(T)": 83.0, "ωB97M-V in C-PCM": 82.8}]}, {"quantity": "the path's highest free energy above the separate reactants at 25 °C, in kJ/mol", "methods_and_checks": ["Each cluster is a free molecule, whose name gives the bond that breaks after a dash, or as atoms 1 and 2 of its SMILES, and one step's rate isn't a film's etch rate. The functionals' values are def2-TZVPD single points by PySCF 2.15.1, in SMD water unless another continuum is named, on B3LYP-D4's structures, which a learned potential proposed, and with B3LYP-D4's vibrations. Any CCSD(T) is Psi4 1.11's DLPNO, with MP2's correction to the basis limit and ωB97M-V's solvation. The separate reactants are the cluster alone, and the etchant with its waters, each at 1 mol/L but for water, which is pure. Every method's barrier is along the path whose top is the lowest found by ωB97M-V, though it may start from a minimum beside that path, and every method's highest free energy is on that same path, which needn't be the lowest by the other methods. These calculations missed their check against measurements. ωB97M-V's barriers are 13 kJ/mol (17%) off on average for molecules in water, and order 49 of 53 clearly different pairs rightly, but its differences are about as far off as the measured ones are large. Against films' etch rates it's 27 kJ/mol (30%) off for Si, Ge and their compounds, and 44 (54%) too low for metals' oxides. It orders only 24 of 35 clear pairs of films rightly, and wrongly makes nitride faster than silica in dilute HF, and Ge slower than Si in H₂O₂.", {"for": ["Si(OH)₃–OSiH₃"], "about": "H₃O⁺ has to stay beside the bond, and one of its own few waters attacks, so its barrier is probably higher than in a bath. "}, "Water's own path also runs in such a bath, so a barrier above water's doesn't mean that this etchant slows the step."], "members": [{"member": "Si(OH)₃–OSiH₃", "PBE0-D3(BJ)": 86.2, "r²SCAN-D4": 81.3, "LC-ωPBE-D3(BJ)": 86.9, "CCSD(T)": 91.8, "ωB97M-V in C-PCM": 84.5}, {"member": "Si(OH)₂(O⁻)–OSiH₃", "ωB97M-V": 8.9, "PBE0-D3(BJ)": 4.2, "r²SCAN-D4": -1.3, "LC-ωPBE-D3(BJ)": 8.7, "CCSD(T)": 13.3, "ωB97M-V in C-PCM": -16.6}]}]}